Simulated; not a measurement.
{"material": "I-42d SiO₂(110) on I4/mmm Sr₂ZnN₂(110)", "family": "junctions of semiconductors and insulators", "design": {"substrate": "Sr2ZnN2", "film": "SiO2 I-42d", "fit": 1}, "method": "One abrupt interface between two stoichiometric slabs in vacuum, at 0 K, with the film strained to the substrate. Indices are on the axes of each space group's standard setting. Each crystal was relaxed beforehand in r²SCAN+rVV10 in VASP. The learned potential PET-MAD ranked its faces and endings, and with D3 chose the arrangement, and but for magnetic metals and some other magnets set the film's thinning and inner displacements and each slab's far face, which DFT holds as they are. r²SCAN+rVV10 in our DFT code (PAW, 480 eV, dipole correction) relaxed up to 6 Å on each side of the interface, and the same atoms of each slab alone, for up to three pairs of endings. The values are those of the pair with the highest work of separation less the cost of its two cuts, which is the potential's less what the bare slabs gain in DFT. That pair's bare film is then compared, by its shape, with a table, made once beforehand, of the substrates that this library's calculations relaxed for the same cut of its face. Here the most like of them lies clearly above the lowest in a cell that tiles this one, of those with no more paired anions. So the film is also started from that lowest slab, strained to fit, and relaxed and run in the same way as the search's. It ends 0.94 J/m² lower, so the work of separation, the film's bare levels and the dipole are that film's. The field that carries the film's band edges to the interface in the joined cell is still fitted with the search's own film. Band edges are those of the unstrained bulk crystals in HSE06, plus any spin–orbit shift, lined up by the atoms' potentials in each slab's middle, and followed to the interface along any field there. The spin–orbit shifts of Sr₂ZnN₂ are from r²SCAN in VASP.", "check_against_measurements": {"summary": "The valence offsets were compared with published measurements on 103 pairs, whatever face was measured, and the conduction offsets on 40, many of them derived from measured gaps. They were 0.91 and 0.93 eV off (root mean square). Half of the valence offsets were within 0.38 eV, but 19 missed by over 1 eV, and the worst by 3.9 eV. Sorted afterwards, those with a face that is said to be made neutral by a partly filled plane, or with a warning of a field, did no better than predicting no change, and those with a gap of over 6 eV were about 1.2 eV off. The work and the dipole are unchecked. About a fifth of the library was added after this comparison: most of its magnets, ordered alloys and semimetals, every crystal of over 24 atoms, and those with Pr, Nd or a noble gas.", "properties": {"valence offset": {"bar": "missed, with a mean error in a change of 0.92 eV, against a bar of 0.35 and 1.76 for predicting no change", "least_change_taken_as_resolved": "0.95 eV"}, "conduction offset": {"bar": "missed, with a mean error in a change of 0.70 eV, against a bar of 0.35 and 1.42 for predicting no change", "least_change_taken_as_resolved": "0.95 eV"}}}, "known_limit": "Our DFT code often warns that a k-mesh, which is shifted off Γ, lacks the crystal's symmetry. For 107 bulk crystals with that warning, the HSE06 gaps were within 0.1 eV of VASP's. Its effect on the slabs is untested.", "warnings": ["Nothing tests how far the two crystals would react in time, or whether this interface could be grown. Other faces, endings or oxygen contents can give very different values."], "caution": "Some of these results are doubtful; see the notes after them.", "substrate": {"formula": "Sr2ZnN2", "space_group": "I4/mmm", "lattice_lengths_A": [3.841, 3.841, 12.784], "face": "(110)", "cells_in_the_ending": 1, "outer_planes_before_relaxing": "Sr₂ZnN₂, Sr₂ZnN₂ at 2.7 Å", "on_the_relaxed_bare_face": "each element's outermost atom lies at a depth of 0.0 Å for Zn, 0.0 Å for Sr and 0.1 Å for N", "hse06_gap_eV": 1.62, "r2scan_rvv10_gap_without_spin_orbit_coupling_eV": 1.08, "spin_orbit_coupling_included": true, "bare_ionisation_energy_eV": 3.82, "bare_electron_affinity_eV": 2.2}, "film": {"formula": "SiO2", "space_group": "I-42d", "lattice_lengths_A": [4.886, 4.886, 7.298], "face": "(110)", "cells_in_the_ending": 1, "outer_planes_before_relaxing": "O, Si at 0.5 Å, O at 1.0 Å, O at 1.7 Å", "on_the_relaxed_bare_face": "each element's outermost atom lies at a depth of 0.0 Å for O and 1.2 Å for Si", "note": "The lattice lengths are the unstrained crystal's, and the bare levels the strained film's.", "hse06_gap_eV": 7.83, "r2scan_rvv10_gap_without_spin_orbit_coupling_eV": 6.53, "spin_orbit_coupling_included": false, "bare_ionisation_energy_eV": 9.63, "bare_electron_affinity_eV": 1.8}, "fit": "4 cells of SiO₂(110) on 3 of Sr₂ZnN₂(110), with [1-10] along [1-1-1], in 104.2 Å² and 267 atoms; the film is strained by +3.9% and −0.6% in the plane and −2.0% along its normal", "values": {"valence_offset_eV": -3.71, "conduction_offset_eV": 2.5, "work_of_separation_J_per_m2": 1.16, "shortest_distance_across_A": 1.74, "interface_dipole_eV": 2.1, "alignment": "straddling (type I), with the lower conduction edge in Sr₂ZnN₂ and the higher valence edge in Sr₂ZnN₂"}, "standard_errors": {}, "definitions": {"valence_offset_eV": "The film's valence edge less the substrate's.", "conduction_offset_eV": "The film's conduction edge less the substrate's.", "work_of_separation_J_per_m2": "The energy to part the interface into two relaxed slabs, with the film still strained.", "shortest_distance_across_A": "The shortest distance between an atom of the substrate and one of the film.", "interface_dipole_eV": "How far joining raises the film's levels against the substrate's, from where a common vacuum level puts them."}, "search": ["the learned potential PET-MAD, with D3's dispersion, relaxed 32 placings, and has a work of separation of 2.09 J/m² for this one, against its own bare slabs", "Sr₂ZnN₂ ends, before relaxing and in one cell of its face, in Sr₂ZnN₂, Sr₂ZnN₂ at 2.7 Å", "SiO₂ ends, before relaxing and in one cell of its face, in O, Si at 0.5 Å, O at 1.0 Å, O at 1.7 Å"], "other_endings": [], "bonding": "shortest distance across 1.74 Å (Si–N, the film's atom first); contacts within 1.17 times their covalent radii and 0.7 Å of both atoms' shortest: Si–N 3.8 per nm² at 1.74–1.77 Å, O–Sr 11.5 per nm² at 2.37–3.05 Å", "structure": {"cell_A": [[2.716, 6.392, 0.0], [-13.581, 6.392, 0.0], [0.0, 0.0, 56.0]], "symbols": "Sr Sr Zn N N Sr Sr Zn N N Sr Sr Zn N N Sr Sr Zn N N Sr Sr Zn N N Sr Sr Zn N N Sr Sr Zn N N Sr Sr Zn N N Sr Sr Zn N N Sr Sr Zn N N Sr Sr Zn N N Sr Sr Zn N N Sr Sr Zn N N Sr Sr Zn N N Sr Sr Zn N N Sr Sr Zn N N Sr Sr Zn N N Sr Sr Zn N N Sr Sr Zn N N Sr Sr Zn N N Sr Sr Zn N N Sr Sr Zn N N Sr Sr Zn N N Sr Sr Zn N N Sr Sr Zn N N Sr Sr Zn N N Sr Sr Zn N N O Si O O Si O O Si O O Si O O Si O O Si O O Si O O Si O O Si O O Si O O Si O O Si O O Si O O Si O O Si O O Si O O Si O O Si O O Si O O Si O O Si O O Si O O Si O O Si O O Si O O Si O O Si O O Si O O Si O O Si O O Si O O Si O O Si O O Si O O Si O O Si O O Si O O Si O O Si O O Si O O Si O O Si O O Si O O Si O", "substrate_atoms": 135, "positions_from_the_learned_potential_A": [[-8.15, 10.69, 7.49], [-5.43, 8.48, 7.49], [-8.15, 6.39, 7.43], [-8.15, 8.21, 7.54], [-8.16, 4.57, 7.54], [-8.15, 4.38, 10.17], [-8.15, 8.41, 10.17], [-5.43, 6.39, 10.13], [-5.43, 8.21, 10.13], [-8.15, 10.96, 10.13], [-8.15, 10.76, 12.87], [-5.43, 8.41, 12.87], [-2.72, 6.39, 12.87], [-8.15, 8.22, 12.87], [-8.15, 4.57, 12.87], [-8.15, 4.37, 15.58], [-8.15, 8.41, 15.58], [-5.43, 6.39, 15.58], [-5.43, 8.22, 15.58], [-8.15, 10.96, 15.58], [-8.15, 10.76, 18.3], [-5.43, 8.41, 18.3], [-8.15, 6.39, 18.3], [-8.15, 8.22, 18.3], [-8.15, 4.57, 18.3], [-8.15, 4.37, 21.01], [-8.15, 8.41, 21.01], [-5.43, 6.39, 21.01], [-5.43, 8.22, 21.01], [-8.15, 10.96, 21.01], [-8.15, 10.76, 23.73], [-5.43, 8.41, 23.73], [-8.15, 6.39, 23.73], [-8.15, 8.22, 23.73], [-8.15, 4.57, 23.73], [-8.2, 4.29, 26.34], [-8.23, 8.38, 26.5], [-5.42, 6.34, 26.47], [-5.48, 8.15, 26.49], [-8.24, 10.88, 26.55], [-7.97, 10.73, 29.42], [-5.45, 8.6, 29.26], [-8.31, 6.26, 28.96], [-8.52, 8.02, 29.4], [-8.13, 4.53, 28.72], [0.0, 4.3, 7.49], [-10.86, 8.48, 7.49], [2.71, 6.39, 7.43], [-0.0, 1.82, 7.54], [-10.88, 10.96, 7.54], [-10.87, 10.77, 10.17], [-0.0, 2.02, 10.17], [-10.87, 6.39, 10.13], [-10.87, 8.21, 10.13], [-0.01, 4.57, 10.13], [0.0, 4.37, 12.87], [-10.86, 8.41, 12.87], [-8.15, 6.39, 12.87], [0.0, 1.83, 12.87], [-10.86, 10.96, 12.87], [-10.86, 10.76, 15.58], [0.0, 2.02, 15.58], [-10.86, 6.39, 15.58], [-10.86, 8.22, 15.58], [0.0, 4.57, 15.58], [0.0, 4.37, 18.3], [-10.86, 8.41, 18.3], [0.0, 0.0, 18.3], [0.0, 1.83, 18.3], [-10.86, 10.96, 18.3], [-10.86, 10.76, 21.01], [0.0, 2.02, 21.01], [-10.86, 6.39, 21.01], [-10.86, 8.22, 21.01], [0.0, 4.57, 21.01], [0.0, 4.37, 23.73], [-10.86, 8.41, 23.73], [0.0, 0.0, 23.73], [0.0, 1.83, 23.73], [-10.86, 10.96, 23.73], [-10.82, 10.62, 26.49], [0.03, 2.07, 26.3], [-10.9, 6.33, 26.51], [-10.79, 8.12, 26.24], [0.03, 4.63, 26.38], [0.2, 4.42, 28.94], [-11.07, 8.45, 30.1], [-13.44, 6.69, 28.73], [0.27, 2.06, 28.74], [-10.93, 11.37, 29.43], [-5.43, 4.3, 7.49], [-2.72, 2.09, 7.49], [-2.72, 6.39, 7.43], [-2.72, 8.21, 7.54], [-2.73, 4.57, 7.54], [-2.72, 4.38, 10.17], [-2.72, 8.41, 10.17], [-0.0, 6.39, 10.13], [-2.72, 1.82, 10.13], [-5.44, 4.57, 10.13], [-5.43, 4.37, 12.87], [-2.72, 2.02, 12.87], [2.72, 6.39, 12.87], [-2.72, 8.22, 12.87], [-2.72, 4.57, 12.87], [-2.72, 4.37, 15.58], [-2.72, 8.41, 15.58], [0.0, 6.39, 15.58], [-2.72, 1.83, 15.58], [-5.43, 4.57, 15.58], [-5.43, 4.37, 18.3], [-2.72, 2.02, 18.3], [-2.72, 6.39, 18.3], [-2.72, 8.22, 18.3], [-2.72, 4.57, 18.3], [-2.72, 4.37, 21.01], [-2.72, 8.41, 21.01], [0.0, 6.39, 21.01], [-2.72, 1.83, 21.01], [-5.43, 4.57, 21.01], [-5.43, 4.37, 23.73], [-2.72, 2.02, 23.73], [-2.72, 6.39, 23.73], [-2.72, 8.22, 23.73], [-2.72, 4.57, 23.73], [-2.68, 4.29, 26.55], [-2.71, 8.42, 26.49], [0.01, 6.44, 26.43], [-2.8, 1.84, 26.47], [-5.31, 4.52, 26.51], [-5.4, 4.53, 29.14], [-2.64, 1.8, 29.78], [-2.68, 6.47, 29.36], [-2.95, 8.3, 29.42], [-2.67, 4.58, 29.42], [-11.59, 7.11, 48.57], [-11.59, 8.38, 47.76], [-10.39, 9.42, 47.53], [0.77, 2.49, 46.82], [-0.57, 1.76, 46.29], [-9.03, 8.34, 45.61], [-10.13, 10.7, 45.22], [-10.37, 12.15, 44.55], [-11.67, 6.38, 44.08], [-9.3, 7.19, 43.27], [-10.67, 6.47, 42.81], [1.2, 3.37, 42.3], [-11.37, 7.37, 41.66], [-11.69, 8.87, 41.15], [-10.32, 9.58, 40.69], [0.89, 2.39, 39.89], [-0.49, 1.68, 39.43], [-8.99, 8.17, 38.91], [-10.01, 10.56, 38.27], [-10.33, 12.06, 37.76], [-11.67, 6.38, 37.3], [-9.3, 7.19, 36.5], [-10.67, 6.47, 36.04], [1.03, 3.36, 35.46], [-11.52, 7.3, 34.92], [-11.81, 8.8, 34.4], [-10.35, 9.46, 34.16], [0.92, 2.34, 32.99], [-0.56, 1.94, 32.42], [-9.26, 8.38, 32.01], [-10.41, 10.74, 31.94], [-10.38, 12.05, 30.94], [-11.59, 6.19, 30.76], [-4.8, 3.91, 48.57], [-4.8, 5.19, 47.76], [-3.6, 6.23, 47.53], [-6.02, 5.68, 46.82], [-7.36, 4.95, 46.29], [-2.24, 5.14, 45.61], [-3.34, 7.5, 45.22], [-3.58, 8.95, 44.55], [-4.88, 3.19, 44.08], [-2.51, 3.99, 43.27], [-3.88, 3.27, 42.81], [-5.59, 6.57, 42.3], [-4.58, 4.17, 41.66], [-4.9, 5.67, 41.15], [-3.53, 6.38, 40.69], [-5.9, 5.59, 39.89], [-7.28, 4.87, 39.43], [-2.2, 4.97, 38.91], [-3.22, 7.37, 38.27], [-3.54, 8.87, 37.76], [-4.88, 3.19, 37.3], [-2.51, 3.99, 36.5], [-3.88, 3.27, 36.04], [-5.8, 6.53, 35.54], [-4.66, 4.13, 34.92], [-4.97, 5.64, 34.48], [-3.57, 6.43, 34.33], [-5.8, 5.55, 33.09], [-7.12, 5.01, 32.34], [-2.7, 5.12, 32.29], [-3.48, 7.65, 32.04], [-2.84, 8.82, 31.11], [-4.08, 2.91, 31.32], [-0.05, 5.51, 48.57], [-0.05, 6.78, 47.76], [-1.57, 1.43, 47.53], [-1.26, 7.28, 46.82], [-2.61, 6.55, 46.29], [-0.2, 0.35, 45.61], [-1.3, 2.71, 45.22], [-1.54, 4.16, 44.55], [-0.13, 4.78, 44.08], [2.24, 5.59, 43.27], [0.87, 4.87, 42.81], [-3.56, 1.77, 42.3], [0.18, 5.77, 41.66], [-0.15, 7.27, 41.15], [-1.49, 1.59, 40.69], [-1.15, 7.19, 39.89], [-2.52, 6.47, 39.43], [-0.16, 0.18, 38.91], [-1.18, 2.57, 38.27], [-1.5, 4.07, 37.76], [-0.13, 4.79, 37.3], [2.24, 5.59, 36.5], [0.87, 4.87, 36.04], [-3.46, 1.81, 35.52], [0.31, 5.84, 34.88], [-0.1, 7.31, 34.35], [-1.56, 1.7, 33.66], [-1.23, 7.1, 33.24], [-2.71, 6.57, 32.99], [-0.45, 0.54, 31.56], [-1.11, 3.15, 31.4], [-1.86, 4.66, 30.99], [-0.75, 5.82, 30.67], [-6.84, 8.71, 48.57], [-6.84, 9.98, 47.76], [-8.36, 4.63, 47.53], [-8.05, 10.48, 46.82], [-9.4, 9.75, 46.29], [-7.0, 3.54, 45.61], [-8.09, 5.91, 45.22], [-8.33, 7.35, 44.55], [-6.92, 7.98, 44.08], [-4.55, 8.79, 43.27], [-5.92, 8.07, 42.81], [-10.35, 4.97, 42.3], [-6.61, 8.96, 41.66], [-6.94, 10.46, 41.15], [-8.28, 4.79, 40.69], [-7.94, 10.38, 39.89], [-9.31, 9.67, 39.43], [-6.95, 3.37, 38.91], [-7.97, 5.77, 38.27], [-8.29, 7.27, 37.76], [-6.92, 7.98, 37.3], [-4.55, 8.79, 36.5], [-5.92, 8.07, 36.04], [-10.13, 5.07, 35.41], [-6.54, 9.02, 34.87], [-6.85, 10.48, 34.24], [-8.25, 4.62, 33.43], [-8.07, 10.44, 33.18], [-9.48, 9.77, 32.86], [-6.62, 3.78, 31.34], [-7.64, 6.29, 31.43], [-7.97, 7.9, 31.05], [-6.77, 8.91, 31.19]], "relaxed_positions_A": [[-8.15, 10.69, 7.49], [-5.43, 8.48, 7.49], [-8.15, 6.39, 7.43], [-8.15, 8.21, 7.54], [-8.16, 4.57, 7.54], [-8.15, 4.38, 10.17], [-8.15, 8.41, 10.17], [-5.43, 6.39, 10.13], [-5.43, 8.21, 10.13], [-8.15, 10.96, 10.13], [-8.15, 10.76, 12.87], [-5.43, 8.41, 12.87], [-2.72, 6.39, 12.87], [-8.15, 8.22, 12.87], [-8.15, 4.57, 12.87], [-8.15, 4.37, 15.58], [-8.15, 8.41, 15.58], [-5.43, 6.39, 15.58], [-5.43, 8.22, 15.58], [-8.15, 10.96, 15.58], [-8.15, 10.76, 18.3], [-5.43, 8.41, 18.3], [-8.15, 6.39, 18.3], [-8.15, 8.22, 18.3], [-8.15, 4.57, 18.3], [-8.15, 4.37, 21.01], [-8.15, 8.41, 21.01], [-5.43, 6.39, 21.01], [-5.43, 8.22, 21.01], [-8.15, 10.96, 21.01], [-8.15, 10.76, 23.73], [-5.43, 8.41, 23.73], [-8.15, 6.39, 23.73], [-8.15, 8.22, 23.73], [-8.15, 4.57, 23.73], [-8.2, 4.3, 26.34], [-8.22, 8.39, 26.51], [-5.42, 6.35, 26.46], [-5.46, 8.16, 26.5], [-8.23, 10.92, 26.56], [-7.97, 10.73, 29.39], [-5.42, 8.58, 29.28], [-8.29, 6.25, 28.94], [-8.43, 8.02, 29.37], [-8.15, 4.5, 28.75], [0.0, 4.3, 7.49], [-10.86, 8.48, 7.49], [2.71, 6.39, 7.43], [-0.0, 1.82, 7.54], [-10.88, 10.96, 7.54], [-10.87, 10.77, 10.17], [-0.0, 2.02, 10.17], [-10.87, 6.39, 10.13], [-10.87, 8.21, 10.13], [-0.01, 4.57, 10.13], [0.0, 4.37, 12.87], [-10.86, 8.41, 12.87], [-8.15, 6.39, 12.87], [0.0, 1.83, 12.87], [-10.86, 10.96, 12.87], [-10.86, 10.76, 15.58], [0.0, 2.02, 15.58], [-10.86, 6.39, 15.58], [-10.86, 8.22, 15.58], [0.0, 4.57, 15.58], [0.0, 4.37, 18.3], [-10.86, 8.41, 18.3], [0.0, 0.0, 18.3], [0.0, 1.83, 18.3], [-10.86, 10.96, 18.3], [-10.86, 10.76, 21.01], [0.0, 2.02, 21.01], [-10.86, 6.39, 21.01], [-10.86, 8.22, 21.01], [0.0, 4.57, 21.01], [0.0, 4.37, 23.73], [-10.86, 8.41, 23.73], [0.0, 0.0, 23.73], [0.0, 1.83, 23.73], [-10.86, 10.96, 23.73], [-10.82, 10.69, 26.45], [0.04, 2.1, 26.32], [-10.9, 6.37, 26.53], [-10.81, 8.18, 26.34], [0.04, 4.65, 26.42], [0.18, 4.4, 28.98], [-11.03, 8.41, 29.87], [-13.53, 6.65, 28.72], [0.13, 2.03, 28.76], [-10.96, 11.33, 29.45], [-5.43, 4.3, 7.49], [-2.72, 2.09, 7.49], [-2.72, 6.39, 7.43], [-2.72, 8.21, 7.54], [-2.73, 4.57, 7.54], [-2.72, 4.38, 10.17], [-2.72, 8.41, 10.17], [-0.0, 6.39, 10.13], [-2.72, 1.82, 10.13], [-5.44, 4.57, 10.13], [-5.43, 4.37, 12.87], [-2.72, 2.02, 12.87], [2.72, 6.39, 12.87], [-2.72, 8.22, 12.87], [-2.72, 4.57, 12.87], [-2.72, 4.37, 15.58], [-2.72, 8.41, 15.58], [0.0, 6.39, 15.58], [-2.72, 1.83, 15.58], [-5.43, 4.57, 15.58], [-5.43, 4.37, 18.3], [-2.72, 2.02, 18.3], [-2.72, 6.39, 18.3], [-2.72, 8.22, 18.3], [-2.72, 4.57, 18.3], [-2.72, 4.37, 21.01], [-2.72, 8.41, 21.01], [0.0, 6.39, 21.01], [-2.72, 1.83, 21.01], [-5.43, 4.57, 21.01], [-5.43, 4.37, 23.73], [-2.72, 2.02, 23.73], [-2.72, 6.39, 23.73], [-2.72, 8.22, 23.73], [-2.72, 4.57, 23.73], [-2.69, 4.32, 26.54], [-2.71, 8.43, 26.5], [0.01, 6.46, 26.45], [-2.8, 1.87, 26.47], [-5.34, 4.53, 26.49], [-5.44, 4.56, 29.1], [-2.64, 1.83, 29.68], [-2.64, 6.48, 29.41], [-2.9, 8.35, 29.4], [-2.75, 4.56, 29.42], [-11.58, 7.11, 48.56], [-11.58, 8.38, 47.74], [-10.38, 9.42, 47.52], [0.79, 2.48, 46.81], [-0.56, 1.75, 46.28], [-9.02, 8.33, 45.6], [-10.12, 10.7, 45.21], [-10.35, 12.14, 44.54], [-11.66, 6.38, 44.07], [-9.29, 7.18, 43.26], [-10.66, 6.47, 42.8], [1.21, 3.37, 42.29], [-11.36, 7.36, 41.65], [-11.68, 8.86, 41.14], [-10.31, 9.58, 40.68], [0.9, 2.39, 39.88], [-0.47, 1.67, 39.42], [-8.98, 8.16, 38.9], [-10.0, 10.56, 38.26], [-10.32, 12.06, 37.75], [-11.66, 6.38, 37.29], [-9.29, 7.18, 36.49], [-10.66, 6.47, 36.03], [1.05, 3.36, 35.46], [-11.52, 7.29, 34.92], [-11.8, 8.79, 34.38], [-10.34, 9.42, 34.13], [0.89, 2.34, 33.0], [-0.58, 1.94, 32.4], [-9.28, 8.43, 31.91], [-10.39, 10.81, 31.99], [-10.39, 12.06, 30.93], [-11.6, 6.22, 30.69], [-4.79, 3.91, 48.56], [-4.79, 5.18, 47.74], [-3.59, 6.22, 47.52], [-6.01, 5.68, 46.81], [-7.35, 4.95, 46.28], [-2.23, 5.14, 45.6], [-3.33, 7.5, 45.21], [-3.56, 8.94, 44.54], [-4.87, 3.18, 44.07], [-2.5, 3.99, 43.26], [-3.87, 3.27, 42.8], [-5.58, 6.56, 42.29], [-4.57, 4.17, 41.65], [-4.89, 5.67, 41.14], [-3.51, 6.38, 40.68], [-5.89, 5.58, 39.88], [-7.26, 4.87, 39.42], [-2.19, 4.97, 38.9], [-3.21, 7.36, 38.26], [-3.53, 8.86, 37.75], [-4.87, 3.18, 37.29], [-2.5, 3.99, 36.49], [-3.87, 3.27, 36.03], [-5.78, 6.52, 35.57], [-4.64, 4.14, 34.92], [-4.97, 5.65, 34.47], [-3.59, 6.48, 34.31], [-5.81, 5.57, 33.1], [-7.12, 5.01, 32.33], [-2.74, 5.09, 32.32], [-3.45, 7.63, 31.98], [-2.78, 8.84, 31.1], [-4.02, 2.87, 31.37], [-0.03, 5.51, 48.56], [-0.04, 6.78, 47.74], [-1.55, 1.43, 47.52], [-1.25, 7.28, 46.81], [-2.6, 6.55, 46.28], [-0.19, 0.34, 45.6], [-1.29, 2.71, 45.21], [-1.53, 4.15, 44.54], [-0.12, 4.78, 44.07], [2.26, 5.58, 43.26], [0.88, 4.87, 42.8], [-3.55, 1.77, 42.29], [0.19, 5.76, 41.65], [-0.13, 7.26, 41.14], [-1.48, 1.59, 40.68], [-1.14, 7.18, 39.88], [-2.51, 6.47, 39.42], [-0.15, 0.17, 38.9], [-1.17, 2.57, 38.26], [-1.49, 4.07, 37.75], [-0.12, 4.78, 37.29], [2.26, 5.58, 36.49], [0.88, 4.87, 36.03], [-3.46, 1.8, 35.52], [0.32, 5.84, 34.87], [-0.1, 7.3, 34.33], [-1.58, 1.71, 33.65], [-1.23, 7.07, 33.24], [-2.72, 6.57, 32.96], [-0.46, 0.54, 31.56], [-1.13, 3.17, 31.4], [-1.94, 4.63, 30.99], [-0.87, 5.85, 30.64], [-6.83, 8.7, 48.56], [-6.83, 9.98, 47.74], [-8.34, 4.62, 47.52], [-8.04, 10.47, 46.81], [-9.39, 9.74, 46.28], [-6.98, 3.54, 45.6], [-8.08, 5.9, 45.21], [-8.32, 7.35, 44.54], [-6.91, 7.98, 44.07], [-4.54, 8.78, 43.26], [-5.91, 8.06, 42.8], [-10.34, 4.97, 42.29], [-6.6, 8.96, 41.65], [-6.92, 10.46, 41.14], [-8.27, 4.78, 40.68], [-7.93, 10.38, 39.88], [-9.3, 9.66, 39.42], [-6.94, 3.37, 38.9], [-7.96, 5.76, 38.26], [-8.28, 7.26, 37.75], [-6.91, 7.98, 37.29], [-4.54, 8.78, 36.49], [-5.91, 8.06, 36.03], [-10.13, 5.06, 35.41], [-6.53, 9.01, 34.86], [-6.84, 10.47, 34.23], [-8.24, 4.61, 33.43], [-8.07, 10.41, 33.18], [-9.48, 9.77, 32.83], [-6.57, 3.78, 31.36], [-7.66, 6.28, 31.44], [-7.95, 7.89, 31.03], [-6.73, 8.87, 31.24]], "largest_force_eV_per_A": 0.068}, "notes_on_the_results": {"warnings": ["The joined cell has rearranged, moving an atom of O in SiO₂ by 1.3 Å, and another search could end elsewhere.", "Alone, the slab of SiO₂ has rearranged, moving an atom of O by 2.7 Å. Its bare levels are that slab's, and the work is measured against it.", "The joined cell is the search's own, and wasn't started again from the lower bare film, so it may not be the lowest. A lower one would have a higher work, and could have another line-up and dipole.", "The comparison with measurements had each search's own bare slabs and joined cell, so it doesn't test a work that is found this way."]}, "run_times": ["structure search with the learned potential PET-MAD and D3 (267 atoms): 1,012 s on 16 vCPUs (AMD EPYC).", "r²SCAN+rVV10 potentials and edges of a bulk crystal in our DFT code, 2 runs (5 to 6 atoms): 4 to 6 s each on 16 vCPUs (AMD EPYC).", "HSE06 band edges of a bulk crystal in our DFT code, 2 runs (5 to 6 atoms): 6 to 8 s each on 16 vCPUs (AMD EPYC).", "r²SCAN+rVV10 relaxation of a slab in our DFT code, 3 runs (132 to 267 atoms): 133 to 1,373 s each on 16 vCPUs (Intel Xeon).", "r²SCAN+rVV10 single point of a slab in our DFT code, 3 runs (132 to 267 atoms): 131 to 697 s each on 16 vCPUs (Intel Xeon).", "r²SCAN+rVV10 relaxation of the film that starts from the table's slab in our DFT code (132 atoms): 120 s on 16 vCPUs (Intel Xeon).", "r²SCAN+rVV10 single point of the film that starts from the table's slab in our DFT code (132 atoms): 213 s on 16 vCPUs (Intel Xeon).", "HSE06 band edges of Sr₂ZnN₂, at listed points and over the zone, in our DFT code (5 atoms): 13 s on 16 vCPUs (Intel Xeon).", "HSE06 band edges of SiO₂, at listed points and over the zone, in our DFT code (6 atoms): 9 s on 16 vCPUs (AMD EPYC)."]}